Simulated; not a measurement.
{"reaction": "RhCl(PF3)2 + CH4 → RhH(CH3)Cl(PF3)2", "what": "Oxidative addition in the gas: the metal inserts into the C–H bond of CH4.", "about": "One reaction of two uncharged molecules in the gas. The first is a precursor for atomic layer or chemical vapour deposition, a fragment of one or the product of its earlier exchanges, and the other a co-reactant, etchant, by-product or radical that it may meet. Such reactions run where doses overlap, and are only analogues of those on a surface. The reaction was listed by rule, so the same pair may react faster in another way, and its molecules may never have been made. Each is taken as a monomer, though some, such as BH3 and many of Al's, dimerise. Formulas show which atoms are joined, and no multiple bonds.", "method": {"program": "PySCF 2.15.1, in Gaussian basis sets with density fitting. Elements beyond Kr have scalar-relativistic core potentials, and lighter ones no relativity.", "search": "The learned potential OrbMol-v2 searched each molecule's shapes, conformers and spins. It sought the path from random guesses with the bonds half made, and by drawing the free molecules together, and followed each saddle down on both sides. Isomers of one complex are taken to interconvert freely.", "structures": "The lowest few forms of each molecule and the lowest path's saddles were relaxed in ωB97X-D3(BJ), in def2-TZVP with def2-SVP on C and H. So were that path's intermediates, and the reactants' complex and the deepest one where the potential binds them by over 34 kJ/mol, in one whole spin. That functional also gave the harmonic vibrations (by finite differences), the dipoles, the Mayer bond orders and the Hirshfeld charges, whose free atoms are spherical, spin-restricted Hartree–Fock ones.", "energies": "Single points on those structures in def2-TZVPD, with no counterpoise correction. ωB97M-V is the main method, and each molecule has the spin that is lowest in it. Open shells are unrestricted, and so is a singlet saddle, pair's complex or molecule with a partly filled d shell, where ωB97X-D3(BJ) finds that lower. Those states were tested for stability only in that functional, from which the others start. The d⁰ molecules of Cr, Ru and Os were tested too, unless a doubt says otherwise, but are taken as open shells only where all four functionals prefer that by 8 kJ/mol or more, since exact exchange favours it. Other singlet molecules are restricted and untested. r²SCAN has no exact exchange, and usually puts barriers too low. Spin–orbit coupling is left out, but for the levels of free O, OH and halogen atoms, which are from separate first-order PBE0 runs in our DFT code.", "thermal_terms": "Ideal gases at 1 bar, of rigid rotors with unscaled harmonic vibrations, each in one conformer. The entropy of modes under about 100 cm⁻¹ is damped by Grimme's formula. All the methods share these terms.", "rates": "Transition-state theory from the free reactants over each saddle, with Eckart's tunnelling. That is in series with their meeting, as hard spheres 5 Å across, and with the products' parting, by detailed balance with such a meeting (or for a single product, with its falling apart at kT/h). They're forward rates, in the limit of high pressure, with any complex in a steady state. An error of 10 kJ/mol changes one eightfold at 300 °C. The shared entropies' error can be tenfold too, and isn't in the spread."}, "known_errors": ["Against measurements on small molecules, ωB97M-V missed three of our five marks. Its reaction enthalpies are off by 7 kJ/mol on average (8%) in 27 cases with no transition metal, which passed, and by 20 (24%) in 14 with one, which missed. Its 16 rates of abstraction are off threefold on average, which passed. Its 12 other rates are off twentyfold, and their changes between like cases by 106%, which missed. The worst are its only two of transition metals: Ti(NMe2)4 with NH3 is ten million times too slow, for no known reason, and Fe(CO)4 with H2, which changes spin, 20,000 times too fast. Its 20 activation energies are off by 7 kJ/mol (42%), which missed. In that order CCSD(T), which lacks that Ti case, is off by 6%, 16%, elevenfold, eightfold and 21%. Four more cases have no calculated rate. Nearly all the rates are of silanes and germanes, and none is of Mo, W, Ru, Rh or Ir, nor of an exchange between centres, a silylation, an addition to an oxo or a transfer of O.", "In 47 random cases with a rate, most of them small, a separate search from other random starts gave one over ten times higher in 1 (2%), by 300,000 times, and over ten times lower in 2.", "DFT refines only the potential's lowest saddle for a stage, unless that fails. "], "molecules": {"RhCl(PF3)2": {"spin": "singlet", "charges_e": ["Rh +0.13"], "dipole_D": 2.99, "symmetry_number": 1}, "CH4": {"spin": "singlet", "reacting_bonds": ["C–H 1.10 Å, order 1.00"], "dipole_D": 0.0, "symmetry_number": 12}, "RhH(CH3)Cl(PF3)2": {"spin": "singlet", "reacting_bonds": ["Rh–C 2.08 Å, order 0.90", "Rh–H 1.50 Å, order 0.92"], "charges_e": ["Rh +0.24"], "dipole_D": 3.79, "symmetry_number": 1}}, "the_parted_bond_in_the_product": "C–H 2.58 Å, order 0.03", "reaction_enthalpy_at_298_K_kJ_mol": {"ωB97M-V": 41.2, "PW6B95-D3(BJ)": 52.4, "PBE0-D3(BJ)": 40.0, "r²SCAN-D4": 28.4, "range": "24.0 kJ/mol, 59% of their mean size", "signs": "agree"}, "of_which_zero_point_kJ_mol": -0.1, "reaction_entropy_at_298_K_J_mol_K": -134.9, "ωB97M-V_reaction_free_energy_at_1_bar_kJ_mol": {"100 °C": 91.6, "200 °C": 105.0, "300 °C": 118.1, "400 °C": 130.9}, "paths": [{"whole_spin": "singlet", "tries": 128, "path": "The lowest found. A lower one may exist.", "stages": [{"saddle_between": "the reactants' complex and the product, by descents on the potential, whose saddle is like this one", "imaginary_mode_cm-1": "693i", "enthalpy_over_the_free_reactants_at_298_K_kJ_mol": {"ωB97M-V": 53.3, "PW6B95-D3(BJ)": 64.0, "PBE0-D3(BJ)": 53.8, "r²SCAN-D4": 53.2, "range": "10.8 kJ/mol, 19% of their mean size", "signs": "agree"}, "of_which_zero_point_kJ_mol": -3.3, "entropy_at_298_K_J_mol_K": -137.3, "parting": ["C–H 1.61 Å, order 0.26"], "forming": ["Rh–C 2.11 Å, order 0.80", "Rh–H 1.54 Å, order 0.73"], "charge_on_the_first_reactants_atoms_e": 0.04, "structure_Å": "Rh 0.00 0.00 0.00; Cl 0.96 -1.74 -1.20; F -2.03 -2.55 0.33; P -1.12 -1.57 1.11; F -0.27 -2.58 1.92; F -2.12 -1.14 2.23; F 1.49 2.85 -0.67; P 1.49 1.32 -0.99; F 1.53 1.39 -2.54; F 2.98 1.01 -0.70; C -1.33 1.56 0.49; H -1.98 1.42 1.37; H -0.04 0.93 1.22; H -1.94 1.45 -0.42; H -0.93 2.58 0.52"}], "lowest_complexes_found": [{"what": "the reactants' complex", "enthalpy_over_the_free_reactants_at_298_K_kJ_mol": {"ωB97M-V": -44.0, "PW6B95-D3(BJ)": -39.1, "PBE0-D3(BJ)": -42.2, "r²SCAN-D4": -43.1, "range": "4.9 kJ/mol, 12% of their mean size", "signs": "agree"}, "entropy_at_298_K_J_mol_K": -136.8, "parting": ["C–H 1.12 Å, order 0.88"], "forming": ["Rh–C 2.46 Å, order 0.23", "Rh–H 2.10 Å, order 0.13"], "other_bonds_between_the_two": ["Rh–H 2.10 Å, order 0.13"], "charge_on_the_first_reactants_atoms_e": -0.1}]}], "rates": {"°C": [100, 200, 300, 400], "log10_rate_constant_cm3_per_molecule_and_s": {"ωB97M-V": [-20.9, -19.2, -18.1, -17.2], "PW6B95-D3(BJ)": [-22.4, -20.4, -19.1, -18.1], "PBE0-D3(BJ)": [-21.0, -19.3, -18.1, -17.3], "r²SCAN-D4": [-20.9, -19.2, -18.1, -17.2], "range": [1.5, 1.2, 1.0, 0.9]}, "ωB97M-V_log10_chance_per_collision": [-11.7, -10.0, -8.9, -8.1], "ωB97M-V_limited_at_300_°C_by": "a saddle", "ωB97M-V_tunnelling_factor_at_the_highest_saddle": [1.4, 1.2, 1.1, 1.1]}, "doubts": ["A single product has to lose its energy in collisions, so at a reactor's low pressure the rate can be far lower, or the product may fall apart in another way.", "Some of these results are doubtful; see the notes after them."], "notes_on_the_results": {"doubts": ["On the potential the singlet saddle's descent towards the reactants stops in a strained form, about 19 kJ/mol over them. The way between the two wasn't sought, so the barrier may be higher."]}, "run_times": ["search over shapes, conformers and spins, with the learned potential OrbMol-v2, 3 runs (5 to 15 atoms): 9 to 80 s each on 4 vCPUs (AMD EPYC, Intel Xeon).", "ωB97X-D3(BJ) relaxations and vibrations, and single points in four functionals, in PySCF, 2 runs (10 to 15 atoms): 1,721 to 2,056 s each on 16 vCPUs (AMD EPYC).", "ωB97X-D3(BJ) relaxations and vibrations, and single points in four functionals, in PySCF (5 atoms): 15 s on 4 vCPUs (AMD EPYC).", "search for a reaction's path, with the learned potential OrbMol-v2, 2 runs (15 atoms): 203 to 288 s each on 16 vCPUs (AMD EPYC, Intel Xeon).", "ωB97X-D3(BJ) saddle search and vibrations, and single points in four functionals, in PySCF (15 atoms): 1,453 s on 16 vCPUs (AMD EPYC).", "ωB97X-D3(BJ) relaxation of a complex, its vibrations, and single points in four functionals, in PySCF (15 atoms): 1,876 s on 16 vCPUs (AMD EPYC)."]}